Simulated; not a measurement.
{"series": "Pairs of a vacancy of Mg with a defect on a site of Mg in rock-salt MgO, at the charge +1", "what_changes": "the partner", "about": "These values are gathered from the members' own records, and the series may have further members that aren't given here. A pair of members is compared in the methods that have both. The methods disagree on it if two put it in opposite orders, each by more than any stated margin, and it's otherwise too close to tell if one is within that margin. Signs are counted likewise. A percentage is null where the mean size is within the margin. Agreement between methods doesn't show that they're right.", "quantities": [{"quantity": "the relaxation volume with the Fermi level tied to the conduction band's edge, in Å³", "methods_and_checks": ["Plane-wave PAW DFT, from supercells' stresses, with each method on its own lattice. Against measurements, and as a share of their mean size, HSE06 missed the volumes of 12 dopants in Si, Ge, GaAs and diamond by 20% on average, the pressure shifts of 16 levels in Si, Ge, GaAs and InP by 19%, and the traceless dipoles of 6 defects in Si and diamond by 26%, with every clear sign right. Most of those levels' shifts are largely the band's own. No other host was checked, and so no oxide or nitride."], "members": [{"member": "B on a site of Mg", "HSE06": 15.6, "DD-r²SCAN": 15.0, "r²SCAN": 14.9, "HSEsol": 15.0}, {"member": "Ga on a site of Mg", "HSE06": 11.2, "DD-r²SCAN": 11.5, "HSEsol": 10.6}, {"member": "Na on a site of Mg", "HSE06": 18.7, "DD-r²SCAN": 19.2, "r²SCAN": 15.9}, {"member": "Sc on a site of Mg", "HSE06": 15.8, "DD-r²SCAN": 16.7, "r²SCAN": 14.2, "HSEsol": 15.0}]}]}